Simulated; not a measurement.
{"reaction": "Si(CH3)3(NHSi(CH3)3) + cyclo[NHSiH2NHSiH2] → Si(CH3)3(cyclo[NSiH2NHSiH2]) + Si(CH3)3(NH2)", "site": "cyclo[NHSiH2NHSiH2] stands for a silazane ring of two Si. The surface is silicon nitride.", "what": "Exchange. It breaks Si–N and H–N, and makes Si–N and H–N.", "about": "In area-selective deposition, unwanted growth often starts at a few sites or flaws of the surface that should stay bare. This is one first reaction at such a site, of a precursor, a fragment of one, an inhibitor, a co-reactant or a by-product. The second reactant is a small molecule that stands for one site of a surface, and its other groups only cap the bonds that would go on into the solid. It's free in the gas, so it lacks the solid's stiffness, crowding and neighbouring sites, and a cap that bends round and binds can set a value or a trend. Each molecule is taken as a monomer, though some dimerise, as many of Al's do. The entropies and rates are those of two free molecules, so they don't give a chance of sticking to a surface. The reaction was listed by rule, so the same pair may react faster in another way, and its molecules may never have been made. A complex may be held by a cap, and needn't be the lowest. Formulas show which atoms were joined at the start, and no multiple bonds.", "method": {"program": "PySCF 2.15.1, in Gaussian basis sets with density fitting. Elements beyond Kr have scalar-relativistic core potentials, and lighter ones no relativity.", "search": "The learned potential OrbMol-v2 searched each molecule's shapes, conformers and spins. It sought the path from random guesses with the bonds half made, and by drawing the free molecules together, and followed each saddle down on both sides. Isomers of one complex are taken to interconvert freely.", "structures": "The lowest few forms of each molecule and the lowest path's saddles were relaxed in ωB97X-D3(BJ), in def2-TZVP with def2-SVP on C and H. So were that path's intermediates, and the reactants' complex and the deepest one where the potential binds them by over 34 kJ/mol, in one whole spin. That functional also gave the harmonic vibrations (by finite differences), the dipoles, the Mayer bond orders and the Hirshfeld charges, whose free atoms are spherical, spin-restricted Hartree–Fock ones.", "energies": "Single points on those structures in def2-TZVPD, with no counterpoise correction. ωB97M-V is the main method, and each molecule has the spin that is lowest in it. Open shells are unrestricted, and so is a singlet saddle, pair's complex or molecule with a partly filled d shell, where ωB97X-D3(BJ) finds that lower. Those states were tested for stability only in that functional, from which the others start. The d⁰ molecules of Cr, Ru and Os were tested too, unless a doubt says otherwise, but are taken as open shells only where all four functionals prefer that by 8 kJ/mol or more, since exact exchange favours it. Other singlet molecules are restricted and untested. r²SCAN has no exact exchange, and usually puts barriers too low. Spin–orbit coupling is left out, but for the levels of free O, OH and halogen atoms, which are from separate first-order PBE0 runs in our DFT code.", "thermal_terms": "Ideal gases at 1 bar, of rigid rotors with unscaled harmonic vibrations, each in one conformer. The entropy of modes under about 100 cm⁻¹ is damped by Grimme's formula. All the methods share these terms.", "rates": "Transition-state theory from the free reactants over each saddle, with Eckart's tunnelling. That is in series with their meeting, as hard spheres 5 Å across, and with the products' parting, by detailed balance with such a meeting (or for a single product, with its falling apart at kT/h). They're forward rates, in the limit of high pressure, with any complex in a steady state. An error of 10 kJ/mol changes one eightfold at 300 °C. The shared entropies' error can be tenfold too, and isn't in the spread."}, "known_errors": ["Against measurements on small molecules, ωB97M-V missed three of our five marks. Its reaction enthalpies are off by 7 kJ/mol on average (8%) in 27 cases with no transition metal, which passed, and by 20 (24%) in 14 with one, which missed. Its 16 rates of abstraction are off threefold on average, which passed. Its 12 other rates are off twentyfold, and their changes between like cases by 106%, which missed. The worst are its only two of transition metals: Ti(NMe2)4 with NH3 is ten million times too slow, for no known reason, and Fe(CO)4 with H2, which changes spin, 20,000 times too fast. Its 20 activation energies are off by 7 kJ/mol (42%), which missed. In that order CCSD(T), which lacks that Ti case, is off by 6%, 16%, elevenfold, eightfold and 21%. Four more cases have no calculated rate. Nearly all the rates are of silanes and germanes, and none is of Mo, W, Ru, Rh or Ir, nor of an exchange between centres, a silylation, an addition to an oxo or a transfer of O.", "In 47 random cases with a rate, most of them small, a separate search from other random starts gave one over ten times higher in 1 (2%), by 300,000 times, and over ten times lower in 2.", "DFT refines only the potential's lowest saddle for a stage, unless that fails. ", "No site's model was checked against a measurement on a surface. So a small difference between two sites may be chance."], "molecules": {"Si(CH3)3(NHSi(CH3)3)": {"spin": "singlet", "reacting_bonds": ["Si–N 1.73 Å, order 1.08"], "charges_e": ["Si +0.42"], "dipole_D": 0.46, "symmetry_number": 2}, "cyclo[NHSiH2NHSiH2]": {"spin": "singlet", "reacting_bonds": ["H–N 1.00 Å, order 0.96"], "dipole_D": 0.0, "symmetry_number": 4}, "Si(CH3)3(cyclo[NSiH2NHSiH2])": {"spin": "singlet", "reacting_bonds": ["Si–N 1.73 Å, order 1.06"], "charges_e": ["Si +0.43"], "dipole_D": 0.3, "symmetry_number": 1}, "Si(CH3)3(NH2)": {"spin": "singlet", "reacting_bonds": ["H–N 1.01 Å, order 0.95"], "dipole_D": 0.75, "symmetry_number": 1}}, "reaction_enthalpy_at_298_K_kJ_mol": {"ωB97M-V": -11.9, "PW6B95-D3(BJ)": -11.8, "PBE0-D3(BJ)": -13.9, "r²SCAN-D4": -13.9, "range": "2.1 kJ/mol, 16% of their mean size", "signs": "agree"}, "of_which_zero_point_kJ_mol": -0.4, "reaction_entropy_at_298_K_J_mol_K": 31.6, "ωB97M-V_reaction_free_energy_at_1_bar_kJ_mol": {"100 °C": -23.6, "200 °C": -26.6, "300 °C": -29.5, "400 °C": -32.4}, "paths": [{"whole_spin": "singlet", "tries": 176, "path": "The lowest found. A lower one may exist.", "stages": [{"saddle_between": "the reactants' complex and the products' complex, by descents on the potential, whose saddle is like this one", "imaginary_mode_cm-1": "233i", "enthalpy_over_the_free_reactants_at_298_K_kJ_mol": {"ωB97M-V": 140.7, "PW6B95-D3(BJ)": 138.2, "PBE0-D3(BJ)": 128.3, "r²SCAN-D4": 133.5, "range": "12.4 kJ/mol, 9% of their mean size", "signs": "agree"}, "of_which_zero_point_kJ_mol": 5.5, "entropy_at_298_K_J_mol_K": -198.1, "parting": ["Si–N 1.89 Å, order 0.77", "H–N 1.60 Å, order 0.20"], "forming": ["Si–N 2.37 Å, order 0.39", "H–N 1.09 Å, order 0.72"], "charge_on_the_first_reactants_atoms_e": 0.33, "structure_Å": "C 0.00 0.00 0.00; H -0.55 -0.54 0.79; H -0.69 0.71 -0.47; H 0.80 0.60 0.46; Si 0.78 -1.17 -1.23; C 2.60 -1.57 -1.12; H 2.78 -2.53 -0.62; H 3.14 -0.78 -0.58; H 3.05 -1.63 -2.13; C -0.05 -2.83 -0.79; H 0.25 -3.66 -1.45; H 0.24 -3.12 0.24; H -1.15 -2.77 -0.80; N 0.24 -1.17 -3.04; H 0.74 -1.93 -3.50; Si -1.46 -1.11 -3.65; C -2.52 -0.20 -2.42; H -2.54 -0.69 -1.44; H -3.55 -0.16 -2.80; H -2.17 0.84 -2.29; C -1.39 -0.20 -5.27; H -0.99 0.82 -5.12; H -0.74 -0.71 -5.99; H -2.39 -0.11 -5.71; C -2.03 -2.86 -3.89; H -3.05 -2.87 -4.30; H -2.03 -3.43 -2.95; H -1.38 -3.40 -4.61; N 2.42 2.99 -3.02; H 2.83 3.90 -3.14; Si 0.90 2.43 -2.38; H -0.27 2.57 -3.31; H 0.47 3.11 -1.12; N 1.52 0.83 -2.25; H 0.78 -0.24 -3.18; Si 3.06 1.40 -2.76; H 3.61 0.72 -3.98; H 4.18 1.34 -1.76"}]}], "rates": {"°C": [100, 200, 300, 400], "log10_rate_constant_cm3_per_molecule_and_s": {"ωB97M-V": [-36.5, -32.3, -29.5, -27.6], "PW6B95-D3(BJ)": [-36.2, -32.0, -29.3, -27.4], "PBE0-D3(BJ)": [-34.8, -30.9, -28.4, -26.6], "r²SCAN-D4": [-35.5, -31.5, -28.9, -27.0], "range": [1.7, 1.4, 1.1, 1.0]}, "ωB97M-V_log10_chance_per_collision": [-27.0, -22.8, -20.1, -18.1], "ωB97M-V_limited_at_300_°C_by": "a saddle", "ωB97M-V_tunnelling_factor_at_the_highest_saddle": [1.0, 1.0, 1.0, 1.0]}, "doubts": ["Some of these results are doubtful; see the notes after them."], "notes_on_the_results": {"doubts": ["cyclo[NHSiH2NHSiH2] has an imaginary mode, of 164i cm⁻¹, which is counted as real. A lower structure may lie near."]}, "run_times": ["search over shapes, conformers and spins, with the learned potential OrbMol-v2 (28 atoms): 100 s on 16 vCPUs (AMD EPYC).", "ωB97X-D3(BJ) relaxations and vibrations, and single points in four functionals, in PySCF, 4 runs (10 to 28 atoms): 187 to 2,268 s each on 8 vCPUs (AMD EPYC, Intel Xeon).", "search over shapes, conformers and spins, with the learned potential OrbMol-v2, 3 runs (10 to 22 atoms): 22 to 42 s each on 4 vCPUs (AMD EPYC, Intel Xeon).", "search for a reaction's path, with the learned potential OrbMol-v2, 2 runs (38 atoms): 1,278 to 1,903 s each on 16 vCPUs (AMD EPYC, Intel Xeon).", "ωB97X-D3(BJ) saddle search and vibrations, and single points in four functionals, in PySCF (38 atoms): 4,285 s on 32 vCPUs (Intel Xeon)."]}